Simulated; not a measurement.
{"material": "amorphous Si₆₃Y₃₇ oxynitride with 16% N", "family": "silicate, aluminate and oxynitride glasses", "design": {"Al": 0, "Mg": 0, "Sr": 0, "La": 0, "Y": 37, "Sc": 0, "Ta": 0, "Ti": 0, "nitrogen": 16}, "nominal_atomic_percent": {"Si": 23.5, "Y": 13.8, "O": 52.66, "N": 10.03}, "method": "One small cell of this glass, which a learned potential quenched from the melt. r²SCAN in the DFT code relaxed the atoms without spin, in a cell whose volume the potential had set, and HSE06 was run on the result. A gap lies between a cell's highest filled and lowest empty levels at Γ, so tail and defect states count. The formation energy is from the elements' crystals and O₂ and N₂ molecules, with no correction. The quench is many orders of magnitude faster than any real melt's, and the glass has no hydrogen or pores, so a deposited film may be denser or lighter. This composition may crystallise, unmix or lose nitrogen when it is really melted.", "check_against_measurements": "None of these values has been checked against measurements.", "atoms_in_the_cell": {"N": 8, "O": 41, "Si": 19, "Y": 10}, "shows_crystalline_order": false, "formation_energy_ev_per_atom": -2.88, "r2scan_gap_ev": 4.081, "hse06_gap_ev": 5.035, "relaxation": {"converged": true, "steps": 15, "energy_change_ev": -0.206, "largest_force_left_ev_per_angstrom": 0.044}, "structure_from_the_learned_potential": {"cubic_cell_side_angstrom": 10.128, "positions_angstrom": {"N": [[4.357, 8.057, 0.71], [9.305, 8.805, 1.729], [8.363, 6.49, 7.282], [2.283, 1.538, 9.162], [5.811, 5.735, 9.467], [3.991, 1.949, 7.002], [5.172, 0.727, 9.55], [2.206, 9.787, 6.364]], "O": [[6.524, 1.043, 4.909], [5.687, 0.835, 2.163], [7.73, 0.608, 0.684], [7.972, 2.415, 3.166], [6.874, 3.303, 8.113], [7.069, 6.065, 2.627], [5.002, 4.731, 6.502], [1.403, 2.249, 1.703], [9.9, 8.713, 6.281], [8.375, 7.303, 4.594], [3.084, 8.57, 3.211], [2.271, 4.795, 4.087], [9.508, 6.196, 1.101], [1.636, 7.656, 1.133], [3.518, 9.095, 8.548], [2.566, 10.088, 1.191], [10.089, 0.498, 3.925], [0.349, 5.752, 5.668], [6.344, 2.953, 0.591], [0.638, 6.937, 3.364], [0.157, 0.648, 10.124], [3.066, 1.32, 4.416], [8.028, 4.621, 9.968], [4.225, 5.539, 1.682], [4.469, 3.353, 8.916], [0.788, 6.094, 8.161], [3.05, 7.107, 6.956], [7.238, 8.68, 6.375], [9.974, 4.355, 3.438], [2.628, 4.485, 7.362], [6.549, 8.691, 3.328], [6.078, 8.45, 8.737], [9.448, 3.965, 7.43], [8.472, 1.419, 7.358], [5.653, 3.425, 3.864], [3.145, 6.109, 9.397], [1.231, 2.01, 6.147], [5.735, 6.675, 4.77], [7.69, 3.295, 5.632], [4.743, 9.024, 6.193], [8.892, 8.941, 9.095]], "Si": [[4.818, 9.085, 9.541], [6.89, 2.588, 4.399], [2.923, 8.546, 1.57], [0.798, 5.458, 4.137], [6.941, 7.18, 3.781], [1.667, 1.185, 0.544], [2.687, 1.291, 6.019], [6.508, 4.135, 9.512], [2.39, 5.961, 8.004], [0.158, 7.406, 1.789], [8.167, 3.015, 7.156], [4.441, 6.27, 0.283], [8.562, 7.807, 6.175], [9.057, 9.746, 0.345], [3.348, 8.75, 6.977], [6.195, 1.326, 0.734], [4.077, 3.716, 7.306], [3.873, 1.772, 8.818], [9.767, 5.532, 7.124]], "Y": [[4.751, 9.971, 3.866], [8.277, 4.406, 2.005], [1.04, 2.422, 3.789], [4.451, 5.133, 3.75], [8.069, 0.167, 3.094], [5.82, 6.785, 6.995], [6.421, 0.3, 7.144], [8.01, 6.869, 9.619], [0.351, 0.446, 7.7], [1.086, 8.963, 4.502]]}}, "structure_relaxed_by_dft": {"cubic_cell_side_angstrom": 10.128, "positions_angstrom": {"N": [[4.337, 8.075, 0.724], [9.097, 8.596, 1.483], [8.34, 6.494, 7.254], [2.265, 1.618, 9.228], [5.745, 5.765, 9.435], [3.868, 1.986, 7.022], [5.148, 0.741, 9.56], [2.201, 9.794, 6.369]], "O": [[6.528, 1.122, 4.94], [5.741, 0.874, 2.19], [7.74, 0.63, 0.666], [8.32, 2.227, 3.298], [6.906, 3.42, 8.082], [7.216, 6.233, 2.473], [4.961, 4.664, 6.367], [1.197, 2.167, 1.735], [9.869, 8.735, 6.332], [8.403, 7.434, 4.557], [3.105, 8.604, 3.246], [2.317, 4.907, 4.123], [9.62, 6.05, 1.029], [1.597, 7.785, 1.156], [3.463, 9.156, 8.577], [2.641, 0.029, 1.241], [10.12, 0.171, 3.796], [0.345, 5.826, 5.65], [6.325, 2.949, 0.579], [0.594, 6.907, 3.302], [0.215, 0.47, 10.105], [3.043, 1.396, 4.423], [7.919, 4.665, 10.041], [4.286, 5.553, 1.73], [4.53, 3.373, 8.885], [0.779, 6.187, 8.149], [3.086, 7.13, 7.027], [7.191, 8.645, 6.357], [9.947, 4.35, 3.495], [2.636, 4.525, 7.427], [6.451, 8.681, 3.373], [6.006, 8.467, 8.726], [9.508, 4.011, 7.484], [8.481, 1.481, 7.429], [6.17, 3.589, 3.614], [3.066, 6.126, 9.499], [1.114, 1.958, 6.101], [5.846, 6.535, 4.729], [7.839, 3.323, 5.643], [4.74, 9.023, 6.207], [8.72, 9.09, 8.903]], "Si": [[4.764, 9.104, 9.555], [7.122, 2.566, 4.397], [2.925, 8.599, 1.614], [0.814, 5.446, 4.121], [6.967, 7.188, 3.742], [1.643, 1.168, 0.576], [2.609, 1.314, 5.993], [6.437, 4.15, 9.502], [2.382, 5.989, 8.067], [0.137, 7.332, 1.713], [8.221, 3.076, 7.192], [4.417, 6.289, 0.317], [8.549, 7.823, 6.18], [8.991, 9.713, 0.222], [3.355, 8.782, 7.011], [6.192, 1.333, 0.731], [4.053, 3.727, 7.285], [3.843, 1.801, 8.819], [9.776, 5.575, 7.124]], "Y": [[4.743, 10.058, 3.915], [8.226, 4.368, 2.061], [0.712, 2.264, 3.791], [4.511, 4.999, 3.782], [8.071, 10.118, 3.035], [5.845, 6.734, 6.972], [6.533, 0.227, 7.267], [7.938, 6.869, 9.808], [0.338, 0.414, 7.722], [1.128, 8.773, 4.583]]}}, "run_times": ["a learned potential's quench at 7 K/ps in LAMMPS, 4 melts to a run, 4 runs (397 to 402 atoms): 3,435 to 4,429 s each on 4 vCPUs (AMD EPYC, Intel Xeon).", "a learned potential's quench of 6 small cells in LAMMPS (83 atoms): 251 s on 4 vCPUs (AMD EPYC).", "r²SCAN relaxation, 6 runs (78 to 83 atoms): 23 to 76 s each on 16 vCPUs (AMD EPYC, Intel Xeon).", "r²SCAN single point, 6 runs (78 to 83 atoms): 6 to 9 s each on 16 vCPUs (AMD EPYC, Intel Xeon).", "HSE06 single point, 6 runs (78 to 83 atoms): 13 to 21 s each on 16 vCPUs (AMD EPYC, Intel Xeon)."]}